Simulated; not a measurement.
{"subject": "a clean grain boundary", "material": "TiN (rock salt)", "boundary": "Σ33 (225)[1-10] symmetric tilt boundary", "method": "Plane-wave PAW DFT in our DFT code, at 0 K, without vibrations or spin–orbit coupling. The cell is a periodic bicrystal of 152 atoms, with two equivalent boundaries about 15 Å apart. r²SCAN relaxed its atoms (to 0.01 eV/Å, from a shaken start in place of the program's test for saddles) and its third vector, with the other two held at r²SCAN's bulk lattice. The boundary's energy is the bicrystal's excess over the perfect crystal, on the same k-points in the plane. The work of separation is the energy to part one boundary into two faces in the same repeat, so it has no plastic work and no larger reconstruction. The faces are as the cut leaves them, and may keep part of the boundary. r²SCAN relaxed the faces on a coarser mesh, and their energy is on the bicrystal's. The values in PBEsol and RPBE are single points on r²SCAN's structures, scaled evenly to each method's own bulk volume. The bicrystal's mesh has 72 k-points, a Gaussian smearing of 0.15 eV is extrapolated to none, and the smooth cutoff's middle is 510 eV in r²SCAN, 480 eV in PBEsol and 480 eV in RPBE. The search for lower electronic states was on for these energies.", "search": "Potentials only proposed the structures. 4,614 trials, many with annealing, varied the grains' slide and the boundary's number of atoms, in one coincidence cell alone, at the crystal's own composition. Most ran on the learned potential NEP89, and the learned potential PET-MAD ranked the best. The first two searches, which were independent, did not end on the same energy. r²SCAN relaxed 4 candidates, and this is the lowest that ended soundly, or the simplest within 0.003 J/m² plus 0.7% of it. The cut is the weakest that the potential found among 109 flat and wavy ones, with the two weakest compared in r²SCAN.", "lab_check": "Our energies of conducting compounds' boundaries have no lab check, as we found no usable measurement.", "our_tests": "These are of samples from all our crystals. Of 62 boundaries searched again, about three times as long and from other seeds, 4 fell by 3 to 5% in energy and no other by over 1%. In 30, grains 1.7 times as thick changed the energy by 1.3% on average (at most 6.5%), and the excess volume by 0.03 Å (10% of its mean). Relaxing 13 again, with no symmetry and the program's own tolerances and test for saddles, left 12 within 0.5%, while one grain of the other transformed. On six, VASP's r²SCAN was within 3% of our DFT code's in the work of separation, and in the energy within 4%, or 0.003 J/m² for a twin of 0.02.", "doubts": ["Its work of separation is an upper bound, as a larger repeat or a further search may find a weaker cut."], "geometry": {"relation": "The upper grain is the lower one turned by 180° about the boundary's normal.", "disorientation_deg": 59.0, "lower_grain's_directions": {"x": "[1-10]", "y": "[55-4]"}, "r²SCAN_lattice_constants_A": [4.232, 4.232, 4.232], "in_series": ["symmetric tilt about [1-10], at 59.0° (the tilt angle, which is 0° on (001))"]}, "boundary_energy_J_m2": {"r²SCAN": 2.782, "PBEsol": 2.926, "RPBE": 2.392}, "work_of_separation_J_m2": {"r²SCAN": 2.68, "PBEsol": 2.88, "RPBE": 1.96}, "agreement": "The methods agree on the sign of the boundary's energy, and span 19% of r²SCAN's value. The methods agree on the sign of the work of separation, and span 34% of r²SCAN's value.", "r²SCAN_plain_faces": {"about": "r²SCAN relaxed the perfect crystal's slab, 14 Å thick or more and in its smallest repeat, at the flat cut on this plane that the potential found weakest. Where the grains' planes differ, it's the mean of their two slabs. The work to those faces is the work of that cleaving less the boundary's energy.", "work_of_cleaving_the_perfect_crystal_J_m2": 5.61, "work_of_separation_to_those_faces_J_m2": 2.83}, "r²SCAN_form": {"about": "A bond joins unlike atoms within 2.64 Å, so any between like atoms go uncounted. An atom is disturbed if its nearest shells, of twelve or more atoms, lie, as a root mean square, over a tenth of the shortest bond from their places in either grain. A hole's radius is the distance from its middle to the nearest nucleus. Counts are for one boundary.", "excess_volume_A3_per_A2": 0.56, "repeat_in_coincidence_cells": 1, "repeat's_area_A2": 51.4, "the_boundary's_plane_is": "no mirror or glide plane", "disturbed_atoms_per_nm2": 62.2, "net_bonds_missing_per_nm2": 19.4, "bonds_cut_in_separation_per_nm2": 17.5, "shortest_distances_A": {"bicrystal": {"N–N": 2.54, "N–Ti": 1.9, "Ti–Ti": 2.67}, "bulk": {"N–N": 2.99, "N–Ti": 2.12, "Ti–Ti": 2.99}}, "roomiest_hole's_radius_A": {"bicrystal": 2.01, "bulk": 1.83}}, "r²SCAN_sites": {"about": "The 12 most disturbed of the boundary's unlike sites, and then the bulk's.", "columns": ["element", "height_over_the_boundary_A", "in_each_repeat", "bonds", "shortest_bond_A", "mean_bond_A", "voronoi_volume_A3", "bader_charge_e"], "rows": [["Ti", -0.72, 1, 4, 1.9, 2.02, 11.2, 1.49], ["N", -0.86, 1, 4, 1.98, 2.02, 11.9, -1.59], ["Ti", -0.56, 1, 7, 2.15, 2.23, 10.0, 1.95], ["Ti", 0.23, 1, 4, 1.98, 2.06, 12.0, 1.55], ["N", -0.61, 1, 5, 1.98, 2.09, 10.1, -1.62], ["N", -0.36, 1, 7, 2.09, 2.25, 10.2, -1.89], ["Ti", -0.74, 1, 4, 2.1, 2.14, 13.1, 1.38], ["Ti", 0.95, 1, 6, 1.98, 2.13, 9.6, 2.0], ["Ti", -1.61, 1, 5, 1.99, 2.07, 11.0, 1.88], ["N", 0.93, 1, 4, 1.9, 1.99, 12.1, -1.6], ["N", 1.19, 1, 6, 2.09, 2.12, 9.6, -1.87], ["Ti", -2.05, 1, 5, 2.04, 2.23, 11.7, 1.37], ["Ti", "bulk", null, 6, 2.12, 2.12, 9.5, 1.83], ["N", "bulk", null, 6, 2.12, 2.12, 9.5, -1.83]]}, "r²SCAN_other_forms": [{"repeat_in_coincidence_cells": 1, "boundary_energy_J_m2": 2.823, "excess_volume_A3_per_A2": 0.67}, {"repeat_in_coincidence_cells": 1, "boundary_energy_J_m2": 2.833, "excess_volume_A3_per_A2": 0.56}], "r²SCAN_structure": {"about": "The relaxed bicrystal, in Cartesian Å. One boundary lies at z = 14.55, and the other at about 0.", "cell": [[2.993, 0.0, 0.0], [0.0, 17.191, 0.0], [0.0, 0.0, 29.107]], "atoms": ["Ti 2.24 9.33 0.23", "N 0.75 13.05 0.54", "Ti 2.24 4.41 0.62", "N 2.24 0.87 0.93", "Ti 2.24 14.46 0.95", "N 0.75 5.76 1.19", "N 2.24 10.80 1.60", "Ti 0.75 2.10 1.63", "N 0.75 15.60 1.91", "Ti 2.24 7.01 1.98", "Ti 0.75 12.00 2.26", "N 2.24 3.41 2.38", "Ti 2.24 16.93 2.53", "N 0.75 8.35 2.62", "N 2.24 13.30 3.01", "Ti 0.75 4.72 3.09", "Ti 2.24 9.61 3.29", "N 0.75 1.02 3.40", "Ti 0.75 14.57 3.76", "N 2.24 6.01 3.79", "N 0.75 10.93 4.11", "Ti 2.24 2.33 4.17", "N 2.24 15.88 4.47", "Ti 0.75 7.29 4.50", "Ti 2.24 12.23 4.87", "N 0.75 3.64 4.90", "N 2.24 8.60 5.22", "Ti 0.75 17.16 5.22", "N 0.75 13.53 5.59", "Ti 2.24 4.93 5.64", "Ti 0.75 9.89 5.95", "N 2.24 1.29 5.98", "Ti 2.24 14.83 6.31", "N 0.75 6.24 6.36", "N 2.24 11.18 6.70", "Ti 0.75 2.59 6.74", "N 0.75 16.13 7.07", "Ti 2.24 7.55 7.08", "Ti 0.75 12.49 7.41", "N 2.24 3.89 7.48", "N 0.75 8.86 7.79", "Ti 2.24 0.26 7.80", "N 2.24 13.77 8.17", "Ti 0.75 5.20 8.22", "Ti 2.24 10.13 8.53", "N 0.75 1.54 8.58", "Ti 0.75 15.06 8.91", "N 2.24 6.51 8.92", "N 0.75 11.42 9.29", "Ti 2.24 2.84 9.33", "Ti 0.75 7.81 9.61", "N 2.24 16.40 9.63", "Ti 2.24 12.74 10.03", "N 0.75 4.16 10.08", "N 2.24 9.10 10.38", "Ti 0.75 0.49 10.44", "N 0.75 14.03 10.74", "Ti 2.24 5.49 10.80", "N 2.24 1.81 11.19", "Ti 0.75 10.38 11.20", "Ti 2.24 15.36 11.35", "N 0.75 6.78 11.41", "N 2.24 11.65 11.93", "Ti 0.75 3.17 11.96", "N 0.75 16.61 12.24", "Ti 2.24 8.00 12.24", "Ti 0.75 12.91 12.51", "N 2.24 4.44 12.57", "Ti 2.24 0.85 12.95", "N 0.75 9.26 13.00", "N 0.75 1.92 13.69", "Ti 2.24 10.48 13.82", "Ti 0.75 15.38 13.83", "N 2.24 6.87 13.94", "Ti 0.75 5.22 13.99", "N 2.24 13.97 14.20", "Ti 0.75 7.86 14.78", "N 2.24 4.14 15.09", "Ti 0.75 12.78 15.17", "N 0.75 16.32 15.48", "Ti 0.75 2.73 15.50", "N 2.24 11.43 15.74", "N 0.75 6.39 16.16", "Ti 2.24 15.09 16.18", "N 2.24 1.59 16.46", "Ti 0.75 10.18 16.54", "Ti 2.24 5.19 16.81", "N 0.75 13.78 16.93", "Ti 0.75 0.26 17.09", "N 2.24 8.84 17.17", "N 0.75 3.89 17.56", "Ti 2.24 12.47 17.64", "Ti 0.75 7.58 17.85", "N 2.24 16.17 17.96", "Ti 2.24 2.62 18.31", "N 0.75 11.18 18.35", "N 2.24 6.26 18.66", "Ti 0.75 14.86 18.72", "N 0.75 1.31 19.02", "Ti 2.24 9.90 19.06", "Ti 0.75 4.97 19.42", "N 2.24 13.55 19.46", "N 0.75 8.59 19.77", "Ti 2.24 0.03 19.77", "N 2.24 3.66 20.15", "Ti 0.75 12.26 20.20", "Ti 2.24 7.30 20.50", "N 0.75 15.91 20.53", "Ti 0.75 2.36 20.87", "N 2.24 10.95 20.92", "N 0.75 6.01 21.25", "Ti 2.24 14.60 21.29", "N 2.24 1.06 21.63", "Ti 0.75 9.64 21.64", "Ti 2.24 4.70 21.96", "N 0.75 13.30 22.04", "N 2.24 8.33 22.34", "Ti 0.75 16.93 22.36", "N 0.75 3.42 22.72", "Ti 2.24 12.00 22.77", "Ti 0.75 7.06 23.08", "N 2.24 15.65 23.13", "Ti 2.24 2.13 23.46", "N 0.75 10.69 23.47", "N 2.24 5.77 23.84", "Ti 0.75 14.35 23.89", "Ti 2.24 9.38 24.17", "N 0.75 0.79 24.18", "Ti 0.75 4.45 24.59", "N 2.24 13.04 24.63", "N 0.75 8.09 24.94", "Ti 2.24 16.70 24.99", "N 2.24 3.17 25.29", "Ti 0.75 11.70 25.35", "N 0.75 15.38 25.75", "Ti 2.24 6.81 25.75", "Ti 0.75 1.83 25.91", "N 2.24 10.41 25.97", "N 0.75 5.54 26.48", "Ti 2.24 14.02 26.51", "N 2.24 0.58 26.79", "Ti 0.75 9.19 26.79", "Ti 2.24 4.28 27.06", "N 0.75 12.75 27.13", "Ti 0.75 16.34 27.50", "N 2.24 7.93 27.55", "N 2.24 15.27 28.25", "Ti 0.75 6.71 28.37", "Ti 2.24 1.81 28.39", "N 0.75 10.32 28.49", "Ti 2.24 11.98 28.54", "N 0.75 3.22 28.75"]}, "notes_on_the_results": {"doubts": ["In r²SCAN, PBEsol and RPBE the cleaved cell is spin-polarised."]}, "run_times": ["search for the boundary's low forms, on the learned potential NEP89 (in LAMMPS) and the learned potential PET-MAD, 4 runs: 536 to 2,014 s each on 16 vCPUs (AMD EPYC, Intel Xeon).", "r²SCAN relaxation of the bulk, in our DFT code (2 atoms): 16 s on 16 vCPUs (AMD EPYC).", "r²SCAN relaxation of one form of the boundary, with single points of it and of the perfect crystal, in our DFT code, 4 runs (152 atoms): 486 to 1,519 s each on 32 vCPUs (AMD EPYC, AMD EPYC 9755, Intel Xeon).", "r²SCAN single points of the bicrystal and the perfect crystal, in our DFT code, 3 runs (152 atoms): 1,391 to 3,227 s each on 32 vCPUs (Intel Xeon).", "search for the weakest cut, on the learned potential PET-MAD (152 atoms): 146 s on 16 vCPUs (Intel Xeon).", "r²SCAN relaxation and single point of the cleaved cell, in our DFT code, 2 runs (152 atoms): 6,198 to 8,988 s each on 32 vCPUs (AMD EPYC, Intel Xeon).", "PBEsol relaxation of the bulk, in our DFT code (2 atoms): 14 s on 16 vCPUs (AMD EPYC).", "PBEsol single points of the bicrystal and the perfect crystal, in our DFT code (152 atoms): 573 s on 32 vCPUs (Intel Xeon).", "PBEsol single point of the cleaved cell, in our DFT code (152 atoms): 2,242 s on 32 vCPUs (AMD EPYC 9755).", "RPBE relaxation of the bulk, in our DFT code (2 atoms): 17 s on 16 vCPUs (AMD EPYC).", "RPBE single points of the bicrystal and the perfect crystal, in our DFT code (152 atoms): 573 s on 32 vCPUs (Intel Xeon).", "RPBE single point of the cleaved cell, in our DFT code (152 atoms): 2,559 s on 32 vCPUs (Intel Xeon).", "search for the perfect crystal's weakest flat cut, on the learned potential PET-MAD (78 atoms): 41 s on 8 vCPUs (AMD EPYC).", "r²SCAN relaxation and single point of the cleaved cell, in our DFT code (78 atoms): 5,812 s on 16 vCPUs (Intel Xeon)."]}